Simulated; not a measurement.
{"reaction": "Si(CH3)3(NHSi(CH3)3) + SiCl(OSiH3)3 → SiCl(CH3)3 + Si(CH3)3(NHSi(OSiH3)3)", "site": "SiCl(OSiH3)3 stands for a chloride. The surface is silica.", "what": "Exchange. It breaks Si–N and Si–Cl, and makes Si–Cl and Si–N.", "about": "In area-selective deposition, unwanted growth often starts at a few sites or flaws of the surface that should stay bare. This is one first reaction at such a site, of a precursor, a fragment of one, an inhibitor, a co-reactant or a by-product. The second reactant is a small molecule that stands for one site of a surface, and its other groups only cap the bonds that would go on into the solid. It's free in the gas, so it lacks the solid's stiffness, crowding and neighbouring sites, and a cap that bends round and binds can set a value or a trend. Each molecule is taken as a monomer, though some dimerise, as many of Al's do. The entropies and rates are those of two free molecules, so they don't give a chance of sticking to a surface. The reaction was listed by rule, so the same pair may react faster in another way, and its molecules may never have been made. A complex may be held by a cap, and needn't be the lowest. Formulas show which atoms were joined at the start, and no multiple bonds.", "method": {"program": "PySCF 2.15.1, in Gaussian basis sets with density fitting. Elements beyond Kr have scalar-relativistic core potentials, and lighter ones no relativity.", "search": "The learned potential OrbMol-v2 searched each molecule's shapes, conformers and spins. It sought the path from random guesses with the bonds half made, and by drawing the free molecules together, and followed each saddle down on both sides. Isomers of one complex are taken to interconvert freely.", "structures": "The lowest few forms of each molecule and the lowest path's saddles were relaxed in ωB97X-D3(BJ), in def2-TZVP with def2-SVP on C and H. So were that path's intermediates, and the reactants' complex and the deepest one where the potential binds them by over 34 kJ/mol, in one whole spin. That functional also gave the harmonic vibrations (by finite differences), the dipoles, the Mayer bond orders and the Hirshfeld charges, whose free atoms are spherical, spin-restricted Hartree–Fock ones.", "energies": "Single points on those structures in def2-TZVPD, with no counterpoise correction. ωB97M-V is the main method, and each molecule has the spin that is lowest in it. Open shells are unrestricted, and so is a singlet saddle, pair's complex or molecule with a partly filled d shell, where ωB97X-D3(BJ) finds that lower. Those states were tested for stability only in that functional, from which the others start. The d⁰ molecules of Cr, Ru and Os were tested too, unless a doubt says otherwise, but are taken as open shells only where all four functionals prefer that by 8 kJ/mol or more, since exact exchange favours it. Other singlet molecules are restricted and untested. r²SCAN has no exact exchange, and usually puts barriers too low. Spin–orbit coupling is left out, but for the levels of free O, OH and halogen atoms, which are from separate first-order PBE0 runs in our DFT code.", "thermal_terms": "Ideal gases at 1 bar, of rigid rotors with unscaled harmonic vibrations, each in one conformer. The entropy of modes under about 100 cm⁻¹ is damped by Grimme's formula. All the methods share these terms.", "rates": "Transition-state theory from the free reactants over each saddle, with Eckart's tunnelling. That is in series with their meeting, as hard spheres 5 Å across, and with the products' parting, by detailed balance with such a meeting (or for a single product, with its falling apart at kT/h). They're forward rates, in the limit of high pressure, with any complex in a steady state. An error of 10 kJ/mol changes one eightfold at 300 °C. The shared entropies' error can be tenfold too, and isn't in the spread."}, "known_errors": ["Against measurements on small molecules, ωB97M-V missed three of our five marks. Its reaction enthalpies are off by 7 kJ/mol on average (8%) in 27 cases with no transition metal, which passed, and by 20 (24%) in 14 with one, which missed. Its 16 rates of abstraction are off threefold on average, which passed. Its 12 other rates are off twentyfold, and their changes between like cases by 106%, which missed. The worst are its only two of transition metals: Ti(NMe2)4 with NH3 is ten million times too slow, for no known reason, and Fe(CO)4 with H2, which changes spin, 20,000 times too fast. Its 20 activation energies are off by 7 kJ/mol (42%), which missed. In that order CCSD(T), which lacks that Ti case, is off by 6%, 16%, elevenfold, eightfold and 21%. Four more cases have no calculated rate. Nearly all the rates are of silanes and germanes, and none is of Mo, W, Ru, Rh or Ir, nor of an exchange between centres, a silylation, an addition to an oxo or a transfer of O.", "In 47 random cases with a rate, most of them small, a separate search from other random starts gave one over ten times higher in 1 (2%), by 300,000 times, and over ten times lower in 2.", "DFT refines only the potential's lowest saddle for a stage, unless that fails. ", "No site's model was checked against a measurement on a surface. So a small difference between two sites may be chance."], "molecules": {"Si(CH3)3(NHSi(CH3)3)": {"spin": "singlet", "reacting_bonds": ["Si–N 1.73 Å, order 1.08"], "charges_e": ["Si +0.42"], "dipole_D": 0.46, "symmetry_number": 2}, "SiCl(OSiH3)3": {"spin": "singlet", "reacting_bonds": ["Si–Cl 2.06 Å, order 1.12"], "charges_e": ["Si +0.57"], "dipole_D": 0.12, "symmetry_number": 3}, "SiCl(CH3)3": {"spin": "singlet", "reacting_bonds": ["Si–Cl 2.08 Å, order 1.09"], "charges_e": ["Si +0.39"], "dipole_D": 2.32, "symmetry_number": 3}, "Si(CH3)3(NHSi(OSiH3)3)": {"spin": "singlet", "reacting_bonds": ["Si–N 1.69 Å, order 1.25"], "charges_e": ["Si +0.58"], "dipole_D": 1.21, "symmetry_number": 1}}, "reaction_enthalpy_at_298_K_kJ_mol": {"ωB97M-V": -33.2, "PW6B95-D3(BJ)": -34.3, "PBE0-D3(BJ)": -35.2, "r²SCAN-D4": -33.1, "range": "2.1 kJ/mol, 6% of their mean size", "signs": "agree"}, "of_which_zero_point_kJ_mol": 1.8, "reaction_entropy_at_298_K_J_mol_K": -18.5, "ωB97M-V_reaction_free_energy_at_1_bar_kJ_mol": {"100 °C": -26.6, "200 °C": -25.2, "300 °C": -23.9, "400 °C": -22.6}, "paths": [{"whole_spin": "singlet", "tries": 272, "path": "The lowest found. A lower one may exist.", "stages": [{"saddle_between": "the reactants' complex and the products' complex, by descents on the potential, whose saddle is like this one", "imaginary_mode_cm-1": "118i", "enthalpy_over_the_free_reactants_at_298_K_kJ_mol": {"ωB97M-V": 70.2, "PW6B95-D3(BJ)": 61.2, "PBE0-D3(BJ)": 70.4, "r²SCAN-D4": 79.8, "range": "18.6 kJ/mol, 26% of their mean size", "signs": "agree"}, "of_which_zero_point_kJ_mol": 14.0, "entropy_at_298_K_J_mol_K": -257.0, "parting": ["Si–N 2.19 Å, order 0.51", "Si–Cl 3.07 Å, order 0.12"], "forming": ["Si–Cl 2.28 Å, order 0.75", "Si–N 1.75 Å, order 1.00"], "charge_on_the_first_reactants_atoms_e": 0.12, "structure_Å": "C 0.00 0.00 0.00; H -0.84 -0.61 0.38; H -0.41 0.92 -0.44; H 0.61 0.29 0.87; Si 1.04 -0.99 -1.19; C 2.55 -0.08 -1.77; H 3.15 -0.71 -2.45; H 3.16 0.14 -0.88; H 2.33 0.86 -2.30; C 1.57 -2.56 -0.33; H 2.17 -3.21 -0.98; H 2.18 -2.30 0.55; H 0.70 -3.14 0.02; N -0.09 -1.44 -2.53; H -0.95 -1.66 -2.03; Si -0.88 0.07 -3.91; C -0.45 1.73 -3.17; H 0.31 1.68 -2.37; H -1.35 2.21 -2.75; H -0.04 2.37 -3.96; C -1.57 0.30 -5.65; H -0.85 0.75 -6.35; H -1.90 -0.66 -6.08; H -2.46 0.94 -5.59; C -2.53 -0.46 -3.10; H -3.32 0.21 -3.47; H -2.52 -0.38 -2.00; H -2.82 -1.49 -3.37; Si -0.57 -3.27 -6.39; H -1.97 -3.46 -6.83; H 0.18 -4.54 -6.55; H 0.07 -2.20 -7.18; O -0.62 -2.88 -4.79; Si 0.25 -2.91 -3.43; Cl 1.19 -0.32 -4.80; O 1.82 -3.21 -3.65; Si 3.03 -3.00 -4.75; H 3.84 -4.24 -4.68; H 3.89 -1.85 -4.38; H 2.49 -2.85 -6.11; O -0.33 -4.11 -2.49; Si 0.12 -5.68 -2.33; H 0.34 -6.29 -3.66; H -0.97 -6.40 -1.62; H 1.37 -5.78 -1.53"}]}], "rates": {"°C": [100, 200, 300, 400], "log10_rate_constant_cm3_per_molecule_and_s": {"ωB97M-V": [-29.6, -27.3, -25.7, -24.6], "PW6B95-D3(BJ)": [-28.3, -26.3, -24.9, -23.9], "PBE0-D3(BJ)": [-29.6, -27.3, -25.7, -24.6], "r²SCAN-D4": [-30.9, -28.3, -26.6, -25.3], "range": [2.6, 2.0, 1.7, 1.4]}, "ωB97M-V_log10_chance_per_collision": [-20.0, -17.7, -16.2, -15.1], "ωB97M-V_limited_at_300_°C_by": "a saddle", "ωB97M-V_tunnelling_factor_at_the_highest_saddle": [1.0, 1.0, 1.0, 1.0]}, "doubts": ["Some of these results are doubtful; see the notes after them."], "notes_on_the_results": {"doubts": ["On the potential the singlet saddle's descent towards the reactants stops in a strained form, about 25 kJ/mol over them. The way between the two wasn't sought, so the barrier may be higher."]}, "run_times": ["search over shapes, conformers and spins, with the learned potential OrbMol-v2, 2 runs (28 to 31 atoms): 100 to 125 s each on 16 vCPUs (AMD EPYC, Intel Xeon).", "ωB97X-D3(BJ) relaxations and vibrations, and single points in four functionals, in PySCF, 2 runs (14 to 28 atoms): 279 to 2,268 s each on 8 vCPUs (AMD EPYC, Intel Xeon).", "search over shapes, conformers and spins, with the learned potential OrbMol-v2, 2 runs (14 to 17 atoms): 29 to 50 s each on 4 vCPUs (AMD EPYC, Intel Xeon).", "ωB97X-D3(BJ) relaxations and vibrations, and single points in four functionals, in PySCF (17 atoms): 846 s on 16 vCPUs (AMD EPYC).", "ωB97X-D3(BJ) relaxations and vibrations, and single points in four functionals, in PySCF (31 atoms): 2,613 s on 32 vCPUs (AMD EPYC).", "search for a reaction's path, with the learned potential OrbMol-v2 (45 atoms): 5,485 s on 16 vCPUs (AMD EPYC).", "ωB97X-D3(BJ) saddle search and vibrations, and single points in four functionals, in PySCF (45 atoms): 13,857 s on 32 vCPUs (AMD EPYC).", "search for a reaction's path, with the learned potential OrbMol-v2 (45 atoms): 3,658 s on 32 vCPUs (AMD EPYC)."]}